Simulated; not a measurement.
{"reaction": "RuCl4 + HI → RuCl3I + HCl", "what": "Protolysis in the gas: the I of HI takes the place of Cl on Ru, and that leaves with its H.", "about": "One reaction of two uncharged molecules in the gas. The first is a precursor for atomic layer or chemical vapour deposition, a fragment of one or the product of its earlier exchanges, and the other a co-reactant, etchant, by-product or radical that it may meet. Such reactions run where doses overlap, and are only analogues of those on a surface. The reaction was listed by rule, so the same pair may react faster in another way, and its molecules may never have been made. Each is taken as a monomer, though some, such as BH3 and many of Al's, dimerise. Formulas show which atoms are joined, and no multiple bonds.", "method": {"program": "PySCF 2.15.1, in Gaussian basis sets with density fitting. Elements beyond Kr have scalar-relativistic core potentials, and lighter ones no relativity.", "search": "The learned potential OrbMol-v2 searched each molecule's shapes, conformers and spins. It sought the path from random guesses with the bonds half made, and by drawing the free molecules together, and followed each saddle down on both sides. Isomers of one complex are taken to interconvert freely.", "structures": "The lowest few forms of each molecule and the lowest path's saddles were relaxed in ωB97X-D3(BJ), in def2-TZVP with def2-SVP on C and H. So were that path's intermediates, and the reactants' complex and the deepest one where the potential binds them by over 34 kJ/mol, in one whole spin. That functional also gave the harmonic vibrations (by finite differences), the dipoles, the Mayer bond orders and the Hirshfeld charges, whose free atoms are spherical, spin-restricted Hartree–Fock ones.", "energies": "Single points on those structures in def2-TZVPD, with no counterpoise correction. ωB97M-V is the main method, and each molecule has the spin that is lowest in it. Open shells are unrestricted, and so is a singlet saddle, pair's complex or molecule with a partly filled d shell, where ωB97X-D3(BJ) finds that lower. Those states were tested for stability only in that functional, from which the others start. The d⁰ molecules of Cr, Ru and Os were tested too, unless a doubt says otherwise, but are taken as open shells only where all four functionals prefer that by 8 kJ/mol or more, since exact exchange favours it. Other singlet molecules are restricted and untested. r²SCAN has no exact exchange, and usually puts barriers too low. Spin–orbit coupling is left out, but for the levels of free O, OH and halogen atoms, which are from separate first-order PBE0 runs in our DFT code.", "CCSD(T)": "On restricted Hartree–Fock orbitals with a frozen core, in def2-TZVPP, plus MP2's change on going to def2-QZVPP. It isn't extrapolated to a complete basis. Transition metals' outer s and p shells, and the d shells of Ga to Br and In to I, are correlated in these valence bases with no counterpoise correction, which overbinds their saddles and complexes (by up to 26 kJ/mol, or 39%, in a few tests in MP2).", "thermal_terms": "Ideal gases at 1 bar, of rigid rotors with unscaled harmonic vibrations, each in one conformer. The entropy of modes under about 100 cm⁻¹ is damped by Grimme's formula. All the methods share these terms."}, "known_errors": ["Against measurements on small molecules, ωB97M-V missed three of our five marks. Its reaction enthalpies are off by 7 kJ/mol on average (8%) in 27 cases with no transition metal, which passed, and by 20 (24%) in 14 with one, which missed. Its 16 rates of abstraction are off threefold on average, which passed. Its 12 other rates are off twentyfold, and their changes between like cases by 106%, which missed. The worst are its only two of transition metals: Ti(NMe2)4 with NH3 is ten million times too slow, for no known reason, and Fe(CO)4 with H2, which changes spin, 20,000 times too fast. Its 20 activation energies are off by 7 kJ/mol (42%), which missed. In that order CCSD(T), which lacks that Ti case, is off by 6%, 16%, elevenfold, eightfold and 21%. Four more cases have no calculated rate. Nearly all the rates are of silanes and germanes, and none is of Mo, W, Ru, Rh or Ir, nor of an exchange between centres, a silylation, an addition to an oxo or a transfer of O.", "In 47 random cases with a rate, most of them small, a separate search from other random starts gave one over ten times higher in 1 (2%), by 300,000 times, and over ten times lower in 2.", "DFT refines only the potential's lowest saddle for a stage, unless that fails. "], "molecules": {"RuCl4": {"spin": "singlet", "other_spins_over_it_kJ_mol": {"quintet": {"ωB97M-V": 25.2, "PW6B95-D3(BJ)": 20.9, "PBE0-D3(BJ)": 6.1, "r²SCAN-D4": -11.8}, "triplet": {"ωB97M-V": 33.0, "PW6B95-D3(BJ)": 28.4, "PBE0-D3(BJ)": 22.0, "r²SCAN-D4": 18.0}}, "reacting_bonds": ["Ru–Cl 2.16 Å, order 1.10"], "charges_e": ["Ru +0.51"], "dipole_D": 0.01, "symmetry_number": 12}, "HI": {"spin": "singlet", "reacting_bonds": ["H–I 1.61 Å, order 0.99"], "dipole_D": 0.51, "symmetry_number": 1}, "RuCl3I": {"spin": "singlet", "other_spins_over_it_kJ_mol": {"triplet": {"ωB97M-V": 22.6, "PW6B95-D3(BJ)": 20.1, "PBE0-D3(BJ)": 14.7, "r²SCAN-D4": 13.2}, "quintet": {"ωB97M-V": 29.8, "PW6B95-D3(BJ)": 24.9, "PBE0-D3(BJ)": 11.2, "r²SCAN-D4": -5.4}}, "reacting_bonds": ["Ru–I 2.47 Å, order 1.24"], "charges_e": ["Ru +0.44"], "dipole_D": 0.63, "symmetry_number": 3}, "HCl": {"spin": "singlet", "reacting_bonds": ["H–Cl 1.28 Å, order 0.99"], "dipole_D": 1.26, "symmetry_number": 1}}, "reaction_enthalpy_at_298_K_kJ_mol": {"ωB97M-V": -34.2, "PW6B95-D3(BJ)": -42.1, "PBE0-D3(BJ)": -41.7, "r²SCAN-D4": -37.8, "CCSD(T)": -48.9, "range": "14.7 kJ/mol, 36% of their mean size", "signs": "agree"}, "of_which_zero_point_kJ_mol": 2.3, "reaction_entropy_at_298_K_J_mol_K": 6.3, "ωB97M-V_reaction_free_energy_at_1_bar_kJ_mol": {"100 °C": -36.4, "200 °C": -36.8, "300 °C": -37.1, "400 °C": -37.5}, "paths": [{"whole_spin": "singlet", "tries": 192, "path": "The lowest found, which DFT didn't confirm whole, so it has no rate. A lower one may exist.", "stages": [{"no_saddle_in_DFT": "The potential has one between the reactants' complex and the products' complex. DFT converged one from it, but its descents didn't reach those minima.", "electronic_energy_of_the_potentials_saddle_over_the_free_reactants_kJ_mol": {"ωB97M-V": 51.9, "PW6B95-D3(BJ)": 36.8, "PBE0-D3(BJ)": 26.1, "r²SCAN-D4": 27.6, "range": "25.8 kJ/mol, 72% of their mean size", "signs": "agree"}}]}], "doubts": ["Some of these results are doubtful; see the notes after them."], "notes_on_the_results": {"doubts": ["RuCl4 is lower as a quintet in r²SCAN-D4 (12 kJ/mol), but every method's values are for the singlet.", "RuCl3I is lower as a quintet in r²SCAN-D4 (5 kJ/mol), but every method's values are for the singlet."]}, "run_times": ["search over shapes, conformers and spins, with the learned potential OrbMol-v2, 4 runs (2 to 5 atoms): 7 to 47 s each on 4 vCPUs (AMD EPYC, Intel Xeon).", "ωB97X-D3(BJ) relaxations and vibrations, and single points in four functionals, in PySCF, 2 runs (5 atoms): 3,400 to 6,372 s each on 16 vCPUs (AMD EPYC).", "ωB97X-D3(BJ) relaxations and vibrations, and single points in four functionals, in PySCF, 2 runs (2 atoms): 8 to 11 s each on 4 vCPUs (AMD EPYC).", "search for a reaction's path, with the learned potential OrbMol-v2, 2 runs (7 atoms): 110 to 199 s each on 16 vCPUs (AMD EPYC).", "ωB97X-D3(BJ) saddle search and vibrations, and single points in four functionals, in PySCF (7 atoms): 12,630 s on 8 vCPUs (AMD EPYC).", "CCSD(T) in a triple-zeta basis, and MP2 in that and a quadruple-zeta one, in PySCF, 2 runs (5 atoms): 392 to 687 s each on 8 vCPUs (AMD EPYC).", "CCSD(T) in a triple-zeta basis, and MP2 in that and a quadruple-zeta one, in PySCF, 2 runs (2 atoms): 4 to 5 s each on 4 vCPUs (AMD EPYC)."]}